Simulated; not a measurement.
{"formula": "Sr2BiCmO6", "space_group": "P2_1/c", "property": "effective masses", "method": {"name": "r²SCAN without spin–orbit coupling or phonons, as the bare bands' conductivity masses, averaged over each edge's carriers at 300 K", "program": "The DFT code and BoltzTraP2 26.3.1", "known_error": "We have no test on magnets or on f bands, whose masses depend strongly on the functional."}, "notes": ["A carrier's mass is the harmonic mean over directions.", "The distance to the next band is the least at one k-point, among the states within 0.1 eV of the edge.", "The masses are averaged over magnetic domains.", "The moments are held in their order, which a real crystal may have lost at 300 K. Another order, even of nearly the same energy, can halve or double a heavy mass.", "In reality an actinide's 5f bands are much changed by spin–orbit coupling and by correlation, which are left out, so the figures for any edge that is made of them are only a rough guide.", "The remaining notes are on the crystal's structure and ground state.", "Nearly all the compounds of Cm from which the hull is built are copies of like elements' compounds, so a missing competing phase is likelier than usual.", "The ground state's band edges weren't searched for again with spin–orbit coupling, so its gap with that may be too wide. The ground state's two gaps alone don't show whether spin–orbit coupling has inverted the bands.", "The gap in r²SCAN is typically 20 to 30% too narrow, by our tests.", "With spin–orbit coupling a gap in r²SCAN is usually too narrow, unless the bands are inverted, so it needn't be nearer the real one than the gap without.", "r²SCAN can choose the wrong magnetic order, or give one to a crystal that really has none."], "caution": "Some of these results are doubtful; see the notes after them.", "structure": {"cell": {"a": 5.948, "b": 6.106, "c": 10.353, "beta": 124.84}, "sites": [["Sr", "4e", 0.2374, 0.0472, 0.7503], ["Bi", "2a", 0, 0, 0], ["Cm", "2d", 0.5, 0, 0.5], ["O", "4e", 0.1339, 0.2154, 0.4442], ["O", "4e", 0.2346, 0.6942, 0.449], ["O", "4e", 0.338, 0.0388, 0.2378]], "relaxed_in": "r²SCAN", "starting_structure": "a guess, made by putting other elements into another crystal's structure, with its cell estimated from like compounds, by learned potentials and a fit to DFT's volumes"}, "values": {"electron_mass_mₑ": 0.52, "electron_masses_by_direction_mₑ": {"at 6° from the normal to the ab plane": 0.45, "along b": 0.52, "at 6° from a": 0.6}, "electron_density_of_states_mass_mₑ": 0.56, "effective_density_of_conduction_states_at_300_K_per_cm3": 1.1e+19, "distance_to_the_next_conduction_band_of_its_spin_eV": 0.04, "hole_mass_mₑ": 2.3, "hole_masses_by_direction_mₑ": {"at 9° from the normal to the ab plane": 1.6, "along b": 2.8, "at 9° from a": 3.0}, "hole_density_of_states_mass_mₑ": 3.8, "effective_density_of_valence_states_at_300_K_per_cm3": 1.9e+20, "distance_to_the_next_valence_band_of_its_spin_eV": 0.0}, "ground_state": {"method": "r²SCAN", "program": "dft", "energy_above_hull_meV_per_atom": 0, "magnetic_order": "antiferromagnetic"}, "notes_on_the_results": {"notes": ["The gap of these bands, 1.22 eV, is well under HSE06's, 2.43, so their edges may be other states than the real ones, or have other shapes.", "The magnetic cell is twice as large as the crystal's primitive cell. That folds the bands, so the next band can be the same one, brought from another wavevector."]}, "run_times": {"this_property": ["r²SCAN single point with band energies, 8 runs (40 atoms, 63 k-points, spin-polarised): from 74 s (bands at 50 k-points) to 10 min (bands at 160 k-points) on 16 vCPUs, summing to 39 min.", "BoltzTraP2, band interpolation and Boltzmann transport (40 atoms, 20 bands, 570 irreducible k-points): 7 s on 4 vCPUs (AMD EPYC).", "Together these used 10 vCPU-hours."]}}